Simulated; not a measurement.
{"subject": "Segregation of Ge to the Σ5 (001) twist boundary of Ir (fcc)", "series": ["Guests at the Σ5 (001) twist boundary of Ir (fcc), in which the guest changes", "Ge at the grain boundaries of Ir (fcc), in which the boundary changes", "Ge at the Σ5 (001) twist boundary of fcc metals, in which the host changes"], "method": "Plane-wave PAW r²SCAN, at a cutoff of 570 eV, with no spin–orbit coupling, zero-point energy or entropy. The periodic cell has 140 sites and one guest for every 0.74 nm² of the boundary, 8.6 Å from its images. Its size is fixed, and its second boundary, whose atoms are held, is 13.7 Å away. The learned potential PET-MAD proposed forms at the boundary from 35 starts. r²SCAN relaxed 10 of those forms, mostly the likeliest to be lowest. The perfect crystal, in a cell of 108 sites, was searched likewise. The starts had the guest both on sites and in holes, and an atom that it replaces goes to the perfect crystal. The boundary has more symmetry than the whole cell, so some of the forms that were relaxed may be near copies. Only the lowest of any that match is listed. A guest beside a vacancy wasn't tried, and a large one may lie lower there. Relaxations ran to 0.015 eV/Å, looser than the program's default, on 5 k-points with a Gaussian smearing of 0.25 eV. Each energy is a single point on 28 k-points, at a smearing of 0.15 eV, with a search for lower electronic states, extrapolated to no smearing. In those the program solves a few k-points and interpolates to the rest, which isn't its default, and the search's trials take a coarser mesh. The other cells' meshes are about as dense. The other methods are such single points on r²SCAN's lowest structures, scaled to their own volume of Ir: PBEsol (330 eV, lengths × 0.9959) and RPBE (330 eV, lengths × 1.011). Neighbours are an element's atoms up to 1.25 times as far as its nearest. A segregation energy is a form's energy less that of the guest's lowest form in the perfect crystal, so a negative one means that the boundary binds it. Whether the guest would dissolve or precipitate isn't tested.", "known_errors": "In our tests on 14 cases in metals, twice the area moved the lowest segregation energy by 0.04 eV on average (6% of the mean size, and at most 0.20 eV), and the change in the work of separation by 0.05 eV on average (5% of the mean size, and at most 0.39 eV). Harder searches on other potentials found a form over 0.05 eV lower, in the bulk or at the boundary, in none of 40 random cases, and on the faces in 1 of 40.", "lab_check": "This sort missed its lab check, of segregation energies in metals. Differences between guests' enthalpies in one metal were off by 0.43 eV, or 139% of their measured size. The median of three of our higher-energy boundaries stood for a polycrystal. Ours is the lowest site's energy at 0 K, while a measurement is made hot, and averages over many sites.", "clean_boundary": {"method": "r²SCAN", "crystal": "fcc", "sigma": 5, "disorientation_deg": 36.87, "energy_J_m2": 1.34, "excess_volume_A": 0.26, "work_of_separation_J_m2": 4.97, "roomiest_hole_radius_A": 2.02, "roomiest_hole_radius_in_the_bulk_A": 1.92, "repeat_in_coincidence_cells": 1, "found_by": "A search of 1,067 trials on interatomic potentials, ranked by the learned PET-MAD, varied the grains' slide, the boundary's number of atoms and its repeat, at the crystal's composition. r²SCAN relaxed the lowest candidates, and this is the lowest of those that ended soundly, or the simplest that ties with it."}, "in_the_perfect_crystal": [{"form": "in place of Ir", "r²SCAN": {"site_without_the_guest": {"neighbours": "12 Ir at a mean 2.72 Å", "Voronoi_volume_A3": 14.2}, "guest_to_neighbours_A": {"Ir": [2.72, 2.72, 2.72, 2.72, 2.72, 2.72, 2.72, 2.72, 2.72, 2.72, 2.72, 2.72]}, "guest_Voronoi_volume_A3": 14.3, "largest_move_of_the_host_A": 0.01, "guest_Bader_charge_e": 0.73}}], "at_the_boundary": [{"form": "in place of Ir, 1.2 Å from the plane", "r²SCAN": {"site_without_the_guest": {"neighbours": "10 Ir at a mean 2.68 Å", "Voronoi_volume_A3": 15.0}, "guest_to_neighbours_A": {"Ir": [2.43, 2.65, 2.65, 2.66, 2.68, 2.68, 2.72, 2.74, 2.8, 2.83]}, "guest_Voronoi_volume_A3": 15.0, "largest_move_of_the_host_A": 0.09, "guest_Bader_charge_e": 0.67, "segregation_energy_eV": -0.84}}, {"form": "in place of Ir, 0.9 Å from the plane (the roomiest site)", "r²SCAN": {"site_without_the_guest": {"neighbours": "12 Ir at a mean 2.80 Å", "Voronoi_volume_A3": 15.9}, "guest_to_neighbours_A": {"Ir": [2.71, 2.72, 2.72, 2.73, 2.76, 2.76, 2.77, 2.77, 2.97, 2.98, 2.98, 2.98]}, "guest_Voronoi_volume_A3": 16.1, "largest_move_of_the_host_A": 0.03, "guest_Bader_charge_e": 0.63, "segregation_energy_eV": -0.32}}, {"form": "in place of Ir, 3.0 Å from the plane (the tightest site)", "r²SCAN": {"site_without_the_guest": {"neighbours": "12 Ir at a mean 2.70 Å", "Voronoi_volume_A3": 13.9}, "guest_to_neighbours_A": {"Ir": [2.65, 2.65, 2.65, 2.65, 2.71, 2.71, 2.71, 2.72, 2.75, 2.75, 2.75, 2.75]}, "guest_Voronoi_volume_A3": 13.9, "largest_move_of_the_host_A": 0.02, "guest_Bader_charge_e": 0.72, "segregation_energy_eV": -0.04}}], "lowest_form": {"segregation_energy_eV": {"r²SCAN": -0.84, "PBEsol": -0.86, "RPBE": -0.79}, "agreement": "The methods agree on the sign. In r²SCAN, PBEsol and RPBE the boundary binds the guest. They span 0.07 eV, or 8% of the largest."}, "cohesion": {"method": "The cell is parted at the weakest cut that was found for the clean boundary (others may be as weak) by 13 Å of vacuum, with a dipole correction, and relaxed. The change in the work of separation is the guest's energy on the faces less that in its lowest form at the boundary (Rice and Wang's measure), so a positive one strengthens it and a negative one embrittles it. This is ideal brittle parting, with no plasticity, and it matters only as far as the guest gathers there. r²SCAN relaxed 3 of the potential's forms on the faces.", "lab_check": "This sort passed its lab check, of the sign of a guest's effect on cohesion in metals. Most of those measurements are loose, and the size of the change is unchecked.", "with_the_guest_in_its_lowest_form_on_or_just_under_either_face": {"form": "added, 1.6 Å beyond the outermost plane of a face", "r²SCAN": {"guest_to_neighbours_A": {"Ir": [2.51, 2.51, 2.51, 2.51]}, "largest_move_of_the_host_A": 0.06, "guest_Bader_charge_e": 0.43, "change_in_work_function_eV": -0.24, "segregation_energy_eV": -2.75}, "change_in_work_of_separation_eV_per_guest": {"r²SCAN": -1.9, "PBEsol": -1.81, "RPBE": -1.75}, "at_this_coverage": {"r²SCAN": {"J_m2": -0.41, "percent_of_the_clean_work": -8.3}}, "agreement": "The methods agree on the sign. In r²SCAN, PBEsol and RPBE it lowers the work of separation of the boundary. They span 0.15 eV, or 8% of the largest."}, "with_the_guest_left_where_that_cut_finds_it": {"form": "1.6 Å beyond the outermost plane of a face, with one Ir site left empty on the other face", "r²SCAN": {"site_without_the_guest": {"neighbours": "8 Ir at a mean 2.68 Å"}, "guest_to_neighbours_A": {"Ir": [2.51, 2.51, 2.51, 2.51]}, "largest_move_of_the_host_A": 0.06, "guest_Bader_charge_e": 0.43, "change_in_work_function_eV": -0.24, "segregation_energy_eV": -2.08}, "change_in_work_of_separation_eV_per_guest": {"r²SCAN": -1.24, "PBEsol": -0.95, "RPBE": -1.14}, "at_this_coverage": {"r²SCAN": {"J_m2": -0.27, "percent_of_the_clean_work": -5.4}}, "agreement": "The methods agree on the sign. In r²SCAN, PBEsol and RPBE it lowers the work of this parting, which isn't the easiest. They span 0.29 eV, or 23% of the largest."}}, "structure": {"about": "The lowest form at the boundary, relaxed in r²SCAN, in Å, from the guest outwards. The boundary is normal to z.", "cell": [[6.079, 6.079, 0.0], [-6.079, 6.079, 0.0], [-1.223, -2.433, 27.438]], "atoms": "Ge 0.00 0.00 0.00; Ir 0.72 0.61 -2.24; Ir -1.76 -0.57 1.89; Ir -0.51 1.85 1.82; Ir 0.68 -1.80 1.83; Ir -1.18 -2.40 0.00; Ir -2.38 1.23 0.01; Ir 1.90 0.64 1.85; Ir -1.76 -0.60 -2.02; Ir 2.54 -1.16 -0.02; Ir 1.29 2.50 -0.26; Ir 1.89 -1.85 -2.34; Ir -3.56 -1.16 0.00; Ir 0.08 0.03 3.78; Ir 1.27 -3.60 -0.28; Ir -0.52 3.03 -2.32; Ir -0.50 -3.04 -2.33; Ir -1.15 3.69 0.01; Ir 3.73 1.22 0.02; Ir -2.98 1.85 -2.34; Ir 3.11 1.86 -2.32; Ir 0.07 -1.20 -4.15; Ir -1.13 1.20 -4.13; Ir -1.14 -2.41 3.77; Ir -2.98 -3.01 1.84; Ir -4.19 0.65 1.85; Ir -2.35 1.26 3.78; Ir -0.53 -4.22 1.84; Ir 2.49 -1.18 3.78; Ir 1.28 2.46 3.77; Ir 3.10 -3.00 1.83; Ir 0.68 4.27 1.84; Ir 4.33 -0.59 1.89; Ir 4.34 -0.59 -2.04; Ir 2.53 0.01 -4.15; Ir 1.29 2.43 -4.18; Ir 1.89 4.25 -2.33; Ir -2.35 -2.41 -4.15; Ir -3.59 -1.19 3.78; Ir 1.29 -3.62 3.77; Ir -1.15 3.68 3.79; Ir 3.73 1.26 3.78; Ir -3.56 0.01 -4.16; Ir 1.30 -3.64 -4.20; Ir -5.37 0.64 -2.32; Ir -1.75 -0.59 5.71; Ir -0.54 1.84 5.70; Ir 0.68 -1.80 5.70; Ir -2.34 3.66 -4.16; Ir -6.03 0.02 0.02; Ir 1.90 0.64 5.70; Ir 0.69 0.61 -6.08; Ir -1.74 -0.60 -6.09; Ir 0.07 4.87 -4.15; Ir 4.94 1.22 -4.15; Ir 1.90 -1.80 -6.09; Ir -0.54 -3.03 -6.09; Ir -0.54 3.05 -6.09; Ir -2.94 1.84 -6.09; Ir 3.13 1.84 -6.09; Ir -2.97 -3.00 5.70; Ir -4.18 0.65 5.70; Ir -0.55 -4.24 5.70; Ir 0.08 -6.05 3.79; Ir 3.11 -3.01 5.70; Ir 0.69 4.28 5.70; Ir 4.33 -0.60 5.70; Ir 4.33 -0.59 -6.09; Ir 0.07 0.02 7.63; Ir 1.90 4.27 -6.09; Ir -1.13 -2.41 7.62; Ir -2.36 1.23 7.63; Ir 0.08 -1.22 -8.01; Ir 1.28 2.46 7.62; Ir 2.51 -1.18 7.63; Ir -5.39 0.60 -6.09; Ir -1.12 1.23 -8.01; Ir 2.51 0.03 -8.01; Ir 1.30 2.44 -8.01; Ir -3.57 -1.18 7.63; Ir 1.28 -3.62 7.62; Ir -1.13 3.67 7.63; Ir 3.72 1.23 7.62; Ir -2.37 -2.42 -8.01; Ir -3.57 0.02 -8.01; Ir 1.30 -3.64 -8.01; Ir -2.37 3.66 -8.01; Ir 0.08 4.86 -8.01; Ir 4.96 1.23 -8.01; Ir 0.07 -6.05 7.63; Ir -1.74 -0.58 9.57; Ir -0.53 1.84 9.56; Ir 0.68 -1.79 9.56; Ir 1.88 0.63 9.56; Ir 0.69 0.61 -9.94; Ir -1.74 -0.59 -9.93; Ir 1.90 -1.80 -9.94; Ir -0.54 -3.03 -9.93; Ir -0.54 3.05 -9.94; Ir -2.97 -3.02 9.52; Ir -4.20 0.63 9.57; Ir 3.11 -3.02 9.53; Ir -0.53 -4.24 9.56; Ir 4.34 -0.59 9.57; Ir -2.95 1.84 -9.93; Ir 3.13 1.84 -9.94; Ir 4.34 -0.59 -9.93; Ir 1.90 4.28 -9.94; Ir -5.40 -1.79 9.56; Ir 0.07 0.02 11.70; Ir -2.37 1.25 11.39; Ir -1.16 -2.42 11.39; Ir 2.52 -1.21 11.39; Ir 1.31 2.46 11.40; Ir 0.07 -1.20 -11.87; Ir -1.14 1.22 -11.87; Ir 0.69 6.69 -9.93; Ir -3.56 -1.21 11.39; Ir -1.16 3.65 11.39; Ir 1.31 -3.62 11.40; Ir 2.52 0.02 -11.87; Ir 1.29 2.45 -11.84; Ir -3.56 0.02 -11.87; Ir 1.29 -3.63 -11.83; Ir -2.37 -4.83 11.39; Ir -2.35 3.68 -11.87; Ir 0.07 4.88 -11.87; Ir 4.94 1.22 -11.87; Ir 3.73 3.68 -11.88; Ir 0.07 -6.06 11.70; Ir 0.70 0.64 -13.71; Ir 1.89 -1.82 -13.70; Ir -0.52 -3.03 -13.70; Ir -0.52 3.05 -13.70; Ir -2.97 -3.02 13.43; Ir 3.11 -3.02 13.43; Ir -2.98 1.86 -13.70; Ir 3.10 1.86 -13.70; Ir 1.89 4.26 -13.70; Ir 0.70 6.72 -13.71"}, "run_times": ["relaxations with the learned potential PET-MAD, which propose the guest's sites, 3 runs (108 to 140 atoms): 60 to 115 s each on 16 vCPUs (Intel Xeon).", "r²SCAN relaxation, 3 runs (108 to 109 atoms): 135 to 436 s each on 8 vCPUs (AMD EPYC, Intel Xeon).", "r²SCAN single point, with a search for lower electronic states, in the DFT code, 2 runs (108 atoms): 302 to 650 s each on 16 vCPUs (AMD EPYC, Intel Xeon 6975P-C).", "PBEsol stresses of the perfect crystal, for its lattice, in the DFT code (1 atoms): 5 s on 16 vCPUs (AMD EPYC).", "PBEsol single point, with a search for lower electronic states, in the DFT code, 2 runs (108 atoms): 139 to 147 s each on 8 vCPUs (AMD EPYC, Intel Xeon).", "RPBE stresses of the perfect crystal, for its lattice, in the DFT code (1 atoms): 5 s on 16 vCPUs (AMD EPYC).", "RPBE single point, with a search for lower electronic states, in the DFT code, 2 runs (108 atoms): 145 to 169 s each on 8 vCPUs (AMD EPYC, Intel Xeon).", "r²SCAN relaxation, 2 runs (140 atoms): 12 to 15 s each on one H200.", "r²SCAN relaxation, 14 runs (140 to 141 atoms): 192 to 606 s each on 16 vCPUs (AMD EPYC, AMD EPYC 9755, Intel Xeon, Intel Xeon 6975P-C).", "r²SCAN relaxation, 3 runs (140 atoms): 15 to 27 s each on one H100.", "r²SCAN single point, with a search for lower electronic states, in the DFT code, 2 runs (140 atoms): 56 to 82 s each on one H200.", "r²SCAN single point, with a search for lower electronic states, in the DFT code, 10 runs (140 to 141 atoms): 56 to 101 s each on one H100.", "PBEsol single point, with a search for lower electronic states, in the DFT code, 3 runs (140 to 141 atoms): 22 to 29 s each on one H100.", "PBEsol single point, with a search for lower electronic states, in the DFT code, 2 runs (140 atoms): 26 to 29 s each on one H200.", "RPBE single point, with a search for lower electronic states, in the DFT code, 3 runs (140 to 141 atoms): 22 to 31 s each on one H100.", "RPBE single point, with a search for lower electronic states, in the DFT code, 2 runs (140 atoms): 28 to 33 s each on one H200."]}